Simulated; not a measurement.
{"formula": "YAu4Al8Si", "space_group": "I4/mmm", "property": "Bader charges", "method": {"name": "r²SCAN, with Bader's analysis of the density", "program": "our DFT code", "known_error": "In our tests on over 100 crystals, our DFT code's and VASP's mean charges of an element differed by 0.01 e in the median, and by about 0.3 e at most, in perchlorates, where our DFT code's match a calculation with all the electrons."}, "notes": ["Sites are numbered by element in the order of the structure's list, and are given only where an element's atoms differ by 0.05 e or more.", "A Bader charge is not an oxidation state: in a salt it's usually smaller, and in an alloy it also counts how the atoms share the space.", "Our own script averages the atoms' charges, and gives any maximum of the density on a bond between two like atoms of a non-metal or metalloid to those atoms.", "Electrons between the atoms, as in an electride, count as an atom's unless the density has a maximum there.", "The values leave out spin–orbit coupling."], "values": {"mean_charges_e": {"Y": 1.75, "Au": -3.61, "Al": 1.84, "Si": -2.04}, "charges_of_unlike_sites_e": {"Au1": -3.78, "Au2": -3.84, "Au3": -3.03, "Au4": -3.81, "Al1": 1.79, "Al2": 1.9}, "mean_basin_volumes_Å3": {"Y": 16.4, "Au": 37.2, "Al": 7.8, "Si": 28.4}}, "structure": {"cell": {"a": 5.97, "c": 28.731}, "sites": [["Y", "4d", 0, 0.5, 0.25], ["Au", "2a", 0, 0, 0], ["Au", "2b", 0, 0, 0.5], ["Au", "4e", 0, 0, 0.2079], ["Au", "8g", 0, 0.5, 0.1051], ["Al", "16m", 0.2499, 0.2499, 0.3433], ["Al", "16m", 0.2499, 0.2499, 0.4475], ["Si", "4e", 0, 0, 0.292]], "relaxed_in": "r²SCAN", "starting_structure": "a guess, made by putting other elements into another crystal's structure, and relaxing or resizing it with learned potentials"}, "ground_state": {"method": "r²SCAN", "program": "our DFT code", "energy_above_hull_meV_per_atom": 0, "magnetic_order": "none"}, "run_times": {"this_property": ["Our DFT code, r²SCAN single point with Bader charges (28 atoms, 243 k-points): 30 s on 16 vCPUs (AMD EPYC)."]}}